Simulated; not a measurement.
{"formula": "CaPt8P2", "space_group": "C2/m", "property": "orbital make-up of the electronic states", "method": {"name": "r²SCAN, with Löwdin's projections of the states", "program": "our DFT code", "known_error": "In our tests on 61 crystals, our DFT code and VASP agreed within 0.05 eV on a centre and 1 point on a share nine times in ten, but another choice of orbitals often changes a share by 10 to 60% of itself, and typically moves a centre by 0.1 eV, or by 0.3 for an early metal's d and 0.7 for a metal's p."}, "notes": ["Our DFT code projects the states on free atoms' orbitals, made orthogonal by Löwdin's method, and our own script averages over energy, so counts and shares are approximate.", "A shell's centre is the mean energy of the middle 80% of its filled states, over all its element's atoms, and its marks are the means around their 10% and 90% points. Its count includes its share of the bonds, so a formally empty shell has one too.", "Energies are from the Fermi level, and states are counted down to −12 eV, or −17 for P 3p. A shell may have gaps between its marks, so its centre is a mean and needn't be a level. Weight in a distant band can pull a mark far out, and the centre too.", "Densities of states are of both spins, and are converged to about 5%, except beside narrow peaks and in dips. Those at the Fermi level are averaged over about 0.1 eV, so beside a steep edge they take in its tail.", "The rest of the states lies in shells that aren't named, such as most elements' outer s, or in no orbital, as between the atoms. Most metals' empty p shells aren't projected on, so their neighbours' counts and shares take in part of that weight.", "The empty d shell of Ca is projected on for the shares, and not for the counts.", "The d shell of Ca is wide enough to take in part of the neighbours' states, so its weight at the Fermi level can be too high.", "These states are calculated without spin–orbit coupling, which would split Pt 5d."], "structure": {"cell": {"a": 11.876, "b": 4.03, "c": 9.276, "beta": 126.85}, "sites": [["Ca", "2a", 0, 0, 0], ["Pt", "4i", 0.0255, 0, 0.3702], ["Pt", "4i", 0.2693, 0, 0.9116], ["Pt", "4i", 0.3226, 0, 0.6549], ["Pt", "4i", 0.3339, 0, 0.3472], ["P", "4i", 0.4418, 0, 0.2064]], "relaxed_in": "r²SCAN", "starting_structure": "a guess, made by putting other elements into another crystal's structure, and relaxing or resizing it with learned potentials"}, "values": {"filled_shells": {"Pt 5d": {"electrons_per_atom": 9.0, "centre_eV": -3.54, "lower_mark_eV": -6.2, "upper_mark_eV": -1.2}, "P 3p": {"electrons_per_atom": 3.4, "centre_eV": -6.18, "lower_mark_eV": -8.1, "upper_mark_eV": -1.7}}, "states_at_the_fermi_level_per_eV_per_atom": 0.43, "mean_states_per_eV_per_atom_in_ranges_from_the_fermi_level": {"−1.5 to 0 eV": 0.72, "−0.3 to 0 eV": 0.5, "0 to 0.3 eV": 0.36, "0 to 1.5 eV": 0.38}, "shares_at_the_fermi_level_percent": {"Pt 5d": 72, "P 3p": 10, "Ca 3d": 2, "the rest": 16}, "states_at_the_fermi_level_per_eV_per_atom_of_its_element": {"Ca 3d": 0.12, "Pt 5d": 0.43, "P 3p": 0.23}}, "ground_state": {"method": "r²SCAN", "program": "our DFT code", "energy_above_hull_meV_per_atom": 0, "magnetic_order": "none"}, "notes_on_the_results": {"notes": ["Within 1.5 eV of the Fermi level the density of states, per eV and atom and averaged over about 0.1 eV, is highest (1.34) at −1.45 eV. Within 1.5 eV of the Fermi level it is lowest (0.34) at the upper end of that range."]}, "run_times": {"this_property": ["Our DFT code, r²SCAN single point with density of states, 2 runs (11 atoms, 10×10×10 k-mesh, 18×18×18 k-mesh for the density of states): 2.2 to 4.6 min each on 16 vCPUs (AMD EPYC).", "Of these, the runs added for the analysis of the shells (methods run: r²SCAN) used 74 vCPU-minutes.", "Of these, the runs added for the analysis of the Fermi level (methods run: r²SCAN) used 35 vCPU-minutes.", "A calculation may also rest on runs that weren't added for it."]}}